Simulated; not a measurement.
{"formula": "RaAgO2", "space_group": "P4/mmm", "property": "Bader charges", "method": {"name": "r²SCAN, with Bader's analysis of the density", "program": "our DFT code", "known_error": "In our tests on over 100 crystals, our DFT code's and VASP's mean charges of an element differed by 0.01 e in the median, and by about 0.3 e at most, in perchlorates, where our DFT code's match a calculation with all the electrons."}, "notes": ["A Bader charge is not an oxidation state: in a salt it's usually smaller, and in an alloy it also counts how the atoms share the space.", "Our own script averages the atoms' charges, and gives any maximum of the density on a bond between two like atoms of a non-metal or metalloid to those atoms.", "Electrons between the atoms, as in an electride, count as an atom's unless the density has a maximum there.", "The values leave out spin–orbit coupling.", "The remaining notes are on the crystal's structure and ground state.", "Rough estimates, from structures that learned potentials relaxed, put some other structures of this formula higher, and DFT didn't calculate them.", "Nearly all the compounds of Ra from which the hull is built are copies of like elements' compounds, so a missing competing phase is likelier than usual."], "caution": "The crystal's structure or ground state is in some doubt; see the notes after the results.", "structure": {"cell": {"a": 4.308, "c": 3.847}, "sites": [["Ag", "1a", 0, 0, 0], ["Ra", "1d", 0.5, 0.5, 0.5], ["O", "2f", 0, 0.5, 0]], "relaxed_in": "r²SCAN", "starting_structure": "a guess, made by putting other elements into another crystal's structure, with its cell estimated from like compounds, by learned potentials and a fit to DFT's volumes"}, "values": {"mean_charges_e": {"Ag": 0.78, "Ra": 1.59, "O": -1.18}, "mean_basin_volumes_Å3": {"Ag": 18.4, "Ra": 26.0, "O": 13.5}}, "ground_state": {"method": "r²SCAN", "program": "our DFT code", "energy_above_hull_meV_per_atom": 0, "magnetic_order": "none"}, "notes_on_the_results": {"notes": ["The remaining notes are on the crystal's structure and ground state.", "By the formula's charges, there are holes on its Ag or its anions, which r²SCAN may spread too far. So the real crystal may have moments or a gap, as most other salts with such holes do in our calculations."]}, "run_times": {"this_property": ["Our DFT code, r²SCAN single point with Bader charges (4 atoms, 2,904 k-points): 23 s on 4 vCPUs (Intel Xeon)."]}}